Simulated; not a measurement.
{"formula": "BaLaPd2", "space_group": "P2_1/m", "property": "orbital make-up of the electronic states", "method": {"name": "r²SCAN, with Löwdin's projections of the states", "program": "our DFT code", "known_error": "In our tests on 61 crystals, our DFT code and VASP agreed within 0.05 eV on a centre and 1 point on a share nine times in ten, but another choice of orbitals often changes a share by 10 to 60% of itself, and typically moves a centre by 0.1 eV, or by 0.3 for an early metal's d and 0.7 for a metal's p."}, "notes": ["Our DFT code projects the states on free atoms' orbitals, made orthogonal by Löwdin's method, and our own script averages over energy, so counts and shares are approximate.", "A shell's centre is the mean energy of the middle 80% of its filled states, over all its element's atoms, and its marks are the means around their 10% and 90% points. Its count includes its share of the bonds, so a formally empty shell has one too.", "Energies are from the Fermi level, and states are counted down to −12 eV, or −17 for Ba 5p and La 5d. A shell may have gaps between its marks, so its centre is a mean and needn't be a level. Weight in a distant band can pull a mark far out, and the centre too.", "Densities of states are of both spins, and are converged to about 5%, except beside narrow peaks and in dips. Those at the Fermi level are averaged over about 0.1 eV, so beside a steep edge they take in its tail.", "The rest of the states lies in shells that aren't named, such as most elements' outer s, or in no orbital, as between the atoms. Most metals' empty p shells aren't projected on, so their neighbours' counts and shares take in part of that weight.", "The empty d shell of Ba is projected on for the shares, and not for the counts.", "The d shells of Ba and La are wide enough to take in part of the neighbours' states, so their weight in the filled states and at the Fermi level can be too high.", "The f shell of La is empty in the free atom, so its count is mixed in from other states, and its weight in the filled states and at the Fermi level depends much on the projection.", "These states are calculated without spin–orbit coupling, which would split Ba 5p."], "caution": "The crystal's structure or ground state is in some doubt; see the notes after the results.", "structure": {"cell": {"a": 6.105, "b": 4.649, "c": 8.414, "beta": 109.17}, "sites": [["Ba", "2e", 0.2315, 0.25, 0.4308], ["La", "2e", 0.2279, 0.25, 0.9354], ["Pd", "2e", 0.6484, 0.25, 0.2504], ["Pd", "2e", 0.678, 0.25, 0.8269]], "relaxed_in": "r²SCAN", "starting_structure": "a guess, made by putting other elements into another crystal's structure, and relaxing or resizing it with learned potentials"}, "values": {"filled_shells": {"Ba 5p": {"electrons_per_atom": 6.0, "centre_eV": -14.05, "lower_mark_eV": -14.4, "upper_mark_eV": -13.8}, "La 5d": {"electrons_per_atom": 2.1, "centre_eV": -2.37, "lower_mark_eV": -3.9, "upper_mark_eV": -0.3}, "La 4f": {"electrons_per_atom": 0.2, "centre_eV": -2.5, "lower_mark_eV": -3.7, "upper_mark_eV": -0.4}, "Pd 4d": {"electrons_per_atom": 9.4, "centre_eV": -3.11, "lower_mark_eV": -3.8, "upper_mark_eV": -2.3}}, "states_at_the_fermi_level_per_eV_per_atom": 0.63, "mean_states_per_eV_per_atom_in_ranges_from_the_fermi_level": {"−1.5 to 0 eV": 0.4, "−0.3 to 0 eV": 0.51, "0 to 0.3 eV": 0.68, "0 to 1.5 eV": 0.97}, "shares_at_the_fermi_level_percent": {"La 5d": 37, "Ba 5d": 28, "Pd 4d": 7, "La 4f": 3, "the rest": 25}, "states_at_the_fermi_level_per_eV_per_atom_of_its_element": {"Ba 5d": 0.72, "La 5d": 0.93, "La 4f": 0.068, "Pd 4d": 0.086}}, "ground_state": {"method": "r²SCAN", "program": "our DFT code", "energy_above_hull_meV_per_atom": 0, "magnetic_order": "none"}, "notes_on_the_results": {"notes": ["Within 1.5 eV of the Fermi level the density of states, per eV and atom and averaged over about 0.1 eV, is highest (1.40) at +1.35 eV. Within 1.5 eV of the Fermi level it is lowest (0.083) at −0.75 eV.", "The remaining notes are on the crystal's structure and ground state.", "Learned potentials relaxed some other structures of this formula and put them higher, and DFT didn't calculate them, so one may still be lower."]}, "run_times": {"this_property": ["Our DFT code, r²SCAN single point with density of states, 2 runs (8 atoms, 240 k-points, 1,512-point k-mesh for the density of states): 34 to 56 s each on 16 vCPUs (AMD EPYC).", "Of these, the runs added for the analysis of the shells (methods run: r²SCAN) used 9.1 vCPU-minutes.", "Of these, the runs added for the analysis of the Fermi level (methods run: r²SCAN) used 15 vCPU-minutes.", "A calculation may also rest on runs that weren't added for it."]}}